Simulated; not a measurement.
{"title": "Electromigration barriers: the Mo antisite with a vacancy in Mo5Si3", "crystal": {"formula": "Mo5Si3", "structure": "W5Si3 type", "space group": "I4/mcm (140)", "r²SCAN conventional cell's edges in Å, and its angles": [9.641, 9.641, 4.894, 90.0, 90.0, 90.0]}, "method": "Plane-wave PAW DFT in our DFT code, in a periodic cell of 128 sites, at the perfect crystal's lattice at 0 K, with no spin–orbit coupling or zero-point energy. The learned potential PET-MAD proposed the starting structures, and gives none of the values. Structures and vibrations are r²SCAN's, without spin, with 0.25 eV of Gaussian smearing and k-points about 0.23 Å⁻¹ apart. Energies are single points on an interpolated mesh that is three times as fine, extrapolated from 0.15 eV of smearing to none, each with a search for lower electronic and magnetic states at 0.33 Å⁻¹. PBEsol and RPBE take those structures, scaled to their own volumes of the crystal. The smooth cutoff's middle is 450 eV in r²SCAN and 360 eV in the others. Each energy is corrected to zero pressure, by r²SCAN's stress and bulk modulus. The vibrations of form 2, the saddle of hop 14 and the saddle of hop 16 were run separately, in 67 minutes on an H100, and aren't among its listed runs.", "lab_check": "This method missed its lab check. The main method differed from the measured values of 12 energies of vacancies' formation and migration by 12% on average; 5 elements' activation energies of self-diffusion by 3% on average; 5 elements' diffusion coefficients at high temperatures by a factor of 6.9 on average (all too low); 7 tracers' activation energies in compounds by 27% on average (5 too high); and 4 tracers' diffusion coefficients in compounds by a factor of 110 on average (all too low). Those are in Al, Co, Cu, Mo, MoSi2, Ni2Si, Ni3Al, NiAl, TiAl and W, and we found no firm value for Ru, Rh or Ir. Only the compounds' tracers were outside our limits. Compounds were taken as exactly stoichiometric, though a slight excess of one element can move their energies by more than these misses.", "our_tests": "In r²SCAN, in five or six crystals of high symmetry, cells of over twice the size moved 24 single defects' formation energies by 2% on average (0.13 eV at most), and 10 vacancies' barriers by 2% (0.08 eV). One of those cells' 9 searches for an interstitial missed its lowest form, by 0.2 eV. Denser k-points moved such energies by under 1% on average, and prefactors by up to threefold. A second search, on another potential, repeated 20 of 20 defects' barriers, and VASP's single points differed on 13 by under 1% on average (0.04 eV at most). A search can still miss a lower form or route. ", "about": "As this defect travels it carries 1 Mo atom with it and 2 Si atoms the other way. A migration barrier is the highest saddle of the lowest route found on which the defect advances without end, over the lowest form that has the same atoms, which needn't lie on that route. How much it carries depends on its number too, so the activation energy adds its formation energy, with atoms taken from or given to the bulk. That is an effective energy at 300 °C, with the chemical potentials that the bulk's single defects set at the exact composition. Rates are from classical harmonic transition-state theory, with the forms in equilibrium with each other, and are poor for barriers under about 0.15 eV. All methods use r²SCAN's vibrations of all the free atoms, in which any mode under 1.0 THz counts as that, but for a saddle's unstable one. Diffusion is that of a walk on the listed hops. A hop with no prefactor of its own takes that of r²SCAN's limiting one, and a form with no vibrations of its own takes the entropy of r²SCAN's lowest. The walk's count of parallel paths can be threefold off. The temperatures stand for a working chip, an accelerated test and the hottest step in making its wiring, at zero pressure. The current's force isn't calculated here. Lengths are in Å, volumes in Å³, charges in e and moments in μB. Bader charges are rough, and are left out where the program found their basins unstable.", "search": {"about": "The potential tried hops of near atoms of either element into an empty site, and of two in a chain where one alone fell back. The defect had to stay within about 5 Å across, with at most three further misplaced atoms or empty sites. It sought no saddle over 7 eV. r²SCAN screened the likely hops by single points, and refined the lowest routes by climbing-image elastic bands.", "on the potential": {"forms": 476, "elastic bands": 591}, "in r²SCAN": {"single points": 57, "relaxations": 18, "elastic bands": 17}}, "effective formation energy of its lowest form, eV": {"r²SCAN": 2.59, "PBEsol": 2.95, "RPBE": 2.27, "spread": "0.68 eV, or 26% of their mean size"}, "binding energy of form 1 against its parts far apart (Si vacancy and Mo on Si's site), in eV, positive if bound": {"r²SCAN": 0.06, "PBEsol": 0.06, "RPBE": 0.06}, "supercell": [[9.6412, -9.6412, 0.0], [-9.6412, -9.6412, 0.0], [9.6412, 0.0, -9.7875]], "perfect crystal, in r²SCAN": {"Si": {"mean Bader charge": -0.55, "mean Bader volume": 13.82}, "Mo": {"mean Bader charge": 0.33, "mean Bader volume": 14.42}}, "forms, with energies over each method's lowest": [{"form": 1, "energy, eV": {"r²SCAN": 0.0, "PBEsol": 0.0, "RPBE": 0.0}, "in r²SCAN": {"parts": [{"part": "Si vacancy", "site's multiplicity and symmetry": "4, 422", "neighbours": {"Si": "1 at 2.34, 1 at 2.36", "Mo": "1 at 2.52, 1 at 2.54, 6 at 2.57"}, "neighbours in the perfect cell": {"Si": "2 at 2.45", "Mo": "8 at 2.59"}, "neighbours' mean Bader charges": {"Si": -0.61, "Mo": 0.31}}, {"part": "Mo on Si's site", "site's multiplicity and symmetry": "8, m.2m", "neighbours": {"Mo": "2 at 2.51, 1 at 2.67, 1 at 2.73, 2 at 2.75, 1 at 2.80, 2 at 2.83, 1 at 2.85", "Si": "1 at 3.06, 1 at 3.07"}, "Bader charge": 0.02, "Bader volume": 14.9}], "the parts' distances from each other, from an antisite's lattice site": [3.79], "structure": {"elements, in order": "Si46Mo81", "positions": [[-1.595, -6.4713, -4.8778], [6.4278, -8.0204, -7.3468], [7.9788, -12.8099, -7.2151], [4.8027, -14.4821, -6.0252], [1.6037, -6.4232, -2.4386], [3.1896, -11.2565, -2.4561], [1.6463, -3.2261, -4.9021], [3.2149, -8.0328, -4.9001], [0.0001, -9.644, -1.2227], [-0.0043, -9.6421, -3.6694], [6.4352, -1.617, -4.9006], [8.0324, -6.4242, -4.8984], [6.4312, -17.6716, -7.3241], [8.032, -3.2117, -7.3561], [4.8221, -4.8186, -3.6706], [4.8232, -4.8185, -6.1279], [6.4319, -11.2591, -0.0595], [-1.6153, -6.4263, -0.0209], [6.4271, -8.0203, -2.4462], [7.9644, -12.8087, -2.556], [4.8229, -4.8221, -8.6012], [4.8103, -14.4697, -1.3315], [1.6261, -16.0686, -2.4593], [3.212, -1.6136, -2.4403], [1.604, -12.857, -4.8791], [12.8621, -8.0227, -4.882], [9.652, -9.631, -1.216], [9.667, -9.623, -3.6614], [11.2572, -6.4315, -7.3212], [12.851, -11.2532, -7.3508], [1.6045, -3.2085, 0.0058], [3.2119, -8.0347, 0.0059], [9.6645, -9.6228, -6.1241], [9.6466, -9.6333, -8.5697], [-3.2078, -11.2553, 0.0521], [-1.6105, -16.0692, 0.0123], [-3.211, -8.0225, -2.459], [-1.6132, -12.8545, -2.4359], [4.809, -14.474, -8.5403], [4.8219, -4.8223, -1.2163], [1.6026, -6.4239, -7.3539], [3.1972, -11.2512, -7.3195], [1.609, -12.8517, -0.0159], [-6.4259, -8.0286, -0.0168], [-0.0033, -9.6418, -6.1178], [0.0019, -9.6426, -8.5631], [2.1589, -10.3786, -4.888], [12.3056, -13.7229, -7.3435], [5.4919, -12.3351, -7.3313], [9.027, -11.7897, -4.8873], [10.3842, -11.7999, -7.369], [7.5006, -10.3305, -7.3293], [6.9631, -13.8866, -4.8692], [4.038, -12.3359, -4.8654], [9.6317, -14.4596, -6.1196], [4.8348, -9.6511, -6.1086], [-2.6707, -5.5503, -2.4537], [7.5141, -8.8649, -4.892], [0.7473, -7.4806, -4.8958], [4.0745, -6.9724, -2.446], [5.5551, -6.9739, -4.8958], [2.6643, -5.5623, -4.8959], [2.154, -8.8931, -2.4461], [-0.745, -7.4774, -2.4486], [4.8268, -9.645, -3.6811], [-0.0011, -4.808, -3.6655], [11.8149, -10.3998, -4.8944], [2.6532, -13.7308, -7.3427], [5.5638, -2.6626, -7.3498], [-0.745, -11.7989, -4.8954], [0.7414, -11.8038, -7.3352], [7.4784, -0.7492, -7.3503], [6.9803, -4.0835, -4.8959], [4.1008, -2.6599, -4.8958], [9.6382, -4.8166, -6.121], [14.4637, -9.6465, -6.1204], [2.1607, -10.3897, -0.0081], [2.6615, -4.0801, -2.4449], [5.4702, -12.3225, -2.4598], [-0.7532, -2.1591, -0.0056], [0.7437, -2.1558, -2.4173], [7.5043, -10.3254, -2.4504], [-2.6663, -4.0822, -0.0082], [4.0721, -12.306, 0.0174], [-0.025, -4.7932, -1.2352], [4.8211, -9.6488, -1.2373], [6.9803, -5.558, -2.4457], [-2.1712, -8.9117, -4.8892], [10.3963, -7.4734, -4.8879], [4.1034, -16.6176, -2.4751], [5.5564, -16.6181, -4.8657], [2.6692, -15.1842, -4.8664], [2.1754, -18.5363, -2.4482], [8.9057, -7.4705, -2.441], [-4.8139, -9.6534, -3.668], [-0.0086, -14.46, -3.6656], [6.9792, -5.5563, -7.3453], [7.4806, -8.887, 0.0244], [0.7462, -7.4752, -0.0032], [13.7297, -6.9827, -7.3408], [5.5606, -6.9824, -0.0055], [2.6571, -5.5629, -0.0055], [11.8069, -8.8951, -7.3375], [8.9004, -7.4694, -7.3498], [14.4717, -9.6499, -8.5722], [9.6402, -4.8234, -8.5713], [-7.4755, -10.3847, 0.0105], [2.6652, -13.7454, -2.4723], [-4.078, -12.3032, -2.4404], [-0.7508, -11.8031, 0.0071], [0.7366, -11.8102, -2.4503], [-2.1595, -10.3893, -2.4413], [-2.6664, -13.7184, 0.0054], [-5.5725, -12.3053, -0.0159], [-0.0018, -14.4639, -1.2156], [-4.8089, -9.6497, -1.2168], [6.9719, -15.2033, -7.3674], [-2.1626, -8.8827, -0.0236], [0.7515, -17.1158, 0.0035], [4.0768, -6.9732, -7.3439], [-4.0853, -6.9789, 0.0009], [2.6607, -15.1971, 0.0058], [2.158, -8.8916, -7.3431], [8.8927, -17.1229, -7.3362], [4.8232, -9.6475, -8.5531], [9.6166, -14.4343, -8.5513], [6.5442, -11.4203, -4.8797]]}}}, {"form": 2, "energy, eV": {"r²SCAN": 0.1, "PBEsol": 0.08, "RPBE": 0.09}, "in r²SCAN": {"parts": [{"part": "Si vacancy", "site's multiplicity and symmetry": "4, 422"}, {"part": "Mo on Si's site", "site's multiplicity and symmetry": "8, m.2m"}], "the parts' distances from each other, from an antisite's lattice site": [5.13], "its vibrations' entropy over form 1's, with thermal expansion, in k": 0.5, "its share of these defects at 300 °C": 0.19}}, {"form": 3, "energy, eV": {"r²SCAN": 0.62, "PBEsol": 0.67, "RPBE": 0.64}, "in r²SCAN": {"parts": [{"part": "Si vacancy", "site's multiplicity and symmetry": "8, m.2m"}, {"part": "Mo on Si's site", "site's multiplicity and symmetry": "8, m.2m"}], "the parts' distances from each other, from an antisite's lattice site": [5.08]}}, {"form": 4, "energy, eV": {"r²SCAN": 0.77, "PBEsol": 0.82, "RPBE": 0.79}, "in r²SCAN": {"parts": [{"part": "Si vacancy", "site's multiplicity and symmetry": "8, m.2m"}, {"part": "Mo on Si's site", "site's multiplicity and symmetry": "8, m.2m"}], "the parts' distances from each other, from an antisite's lattice site": [4.89]}}, {"form": 5, "energy, eV": {"r²SCAN": 0.78, "PBEsol": 0.83, "RPBE": 0.79}, "in r²SCAN": {"parts": [{"part": "Si vacancy", "site's multiplicity and symmetry": "8, m.2m"}, {"part": "Mo on Si's site", "site's multiplicity and symmetry": "8, m.2m"}], "the parts' distances from each other, from an antisite's lattice site": [4.05]}}, {"form": 6, "energy, eV": {"r²SCAN": 0.92, "PBEsol": 1.03, "RPBE": 0.9}, "in r²SCAN": {"parts": [{"part": "Mo vacancy", "site's multiplicity and symmetry": "4, -42m"}, {"part": "Mo on Si's site", "site's multiplicity and symmetry": "8, m.2m"}, {"part": "Mo on Si's site", "site's multiplicity and symmetry": "8, m.2m"}], "the parts' distances from each other, from an antisite's lattice site": [2.59, 2.59, 4.05]}}, {"form": 7, "energy, eV": {"r²SCAN": 0.95, "PBEsol": 1.0, "RPBE": 0.95}, "in r²SCAN": {"parts": [{"part": "Si vacancy", "site's multiplicity and symmetry": "8, m.2m"}, {"part": "Mo on Si's site", "site's multiplicity and symmetry": "8, m.2m"}], "the parts' distances from each other, from an antisite's lattice site": [3.33]}}, {"form": 8, "energy, eV": {"r²SCAN": 0.97, "PBEsol": 1.03, "RPBE": 0.9}, "in r²SCAN": {"parts": [{"part": "Mo vacancy", "site's multiplicity and symmetry": "4, -42m"}, {"part": "Mo on Si's site", "site's multiplicity and symmetry": "8, m.2m"}, {"part": "Mo on Si's site", "site's multiplicity and symmetry": "8, m.2m"}], "the parts' distances from each other, from an antisite's lattice site": [2.59, 4.7, 3.33]}}, {"form": 9, "energy, eV": {"r²SCAN": 0.97, "PBEsol": 1.04, "RPBE": 0.93}, "in r²SCAN": {"parts": [{"part": "Mo vacancy", "site's multiplicity and symmetry": "4, -42m"}, {"part": "Mo on Si's site", "site's multiplicity and symmetry": "8, m.2m"}, {"part": "Mo on Si's site", "site's multiplicity and symmetry": "8, m.2m"}], "the parts' distances from each other, from an antisite's lattice site": [2.59, 4.7, 5.08]}}, {"form": 10, "energy, eV": {"r²SCAN": 1.28, "PBEsol": 1.29, "RPBE": 1.23}, "in r²SCAN": {"parts": [{"part": "Mo vacancy", "site's multiplicity and symmetry": "16, m.."}, {"part": "Mo on Si's site", "site's multiplicity and symmetry": "8, m.2m"}, {"part": "Mo on Si's site", "site's multiplicity and symmetry": "8, m.2m"}], "the parts' distances from each other, from an antisite's lattice site": [2.53, 4.36, 5.08]}}, {"form": 11, "energy, eV": {"r²SCAN": 1.41, "PBEsol": 1.44, "RPBE": 1.35}, "in r²SCAN": {"parts": [{"part": "Mo vacancy", "site's multiplicity and symmetry": "16, m.."}, {"part": "Mo on Si's site", "site's multiplicity and symmetry": "8, m.2m"}, {"part": "Mo on Si's site", "site's multiplicity and symmetry": "8, m.2m"}], "the parts' distances from each other, from an antisite's lattice site": [2.53, 2.8, 3.33]}}, {"form": 12, "energy, eV": {"r²SCAN": 1.58, "PBEsol": 1.59, "RPBE": 1.48}, "in r²SCAN": {"parts": [{"part": "Si vacancy", "site's multiplicity and symmetry": "8, m.2m"}, {"part": "Mo on Si's site", "site's multiplicity and symmetry": "4, 422"}], "the parts' distances from each other, from an antisite's lattice site": [3.79]}}, {"form": 13, "energy, eV": {"r²SCAN": 1.85, "PBEsol": 1.87, "RPBE": 1.75}, "in r²SCAN": {"parts": [{"part": "Mo vacancy", "site's multiplicity and symmetry": "16, m.."}, {"part": "Mo on Si's site", "site's multiplicity and symmetry": "4, 422"}, {"part": "Mo on Si's site", "site's multiplicity and symmetry": "8, m.2m"}], "the parts' distances from each other, from an antisite's lattice site": [2.59, 2.58, 3.79]}}, {"form": 14, "energy, eV": {"r²SCAN": 1.93, "PBEsol": 1.97, "RPBE": 1.87}, "in r²SCAN": {"parts": [{"part": "Mo vacancy", "site's multiplicity and symmetry": "16, m.."}, {"part": "Mo on Si's site", "site's multiplicity and symmetry": "8, m.2m"}, {"part": "Mo on Si's site", "site's multiplicity and symmetry": "8, m.2m"}], "the parts' distances from each other, from an antisite's lattice site": [2.8, 2.8, 4.89]}}, {"form": 15, "energy, eV": {"r²SCAN": 2.21, "PBEsol": 2.08, "RPBE": 2.02}, "in r²SCAN": {"parts": [{"part": "Si vacancy", "site's multiplicity and symmetry": "4, 422"}, {"part": "Si on Mo's site", "site's multiplicity and symmetry": "16, m.."}, {"part": "Mo on Si's site", "site's multiplicity and symmetry": "4, 422"}, {"part": "Mo on Si's site", "site's multiplicity and symmetry": "8, m.2m"}], "the parts' distances from each other, from an antisite's lattice site": [2.59, 2.45, 3.79, 2.59, 2.58, 3.79], "other atoms far off any site, with that distance": [["Mo", 1.27]]}}, {"form": 16, "energy, eV": {"r²SCAN": 2.79, "PBEsol": 2.8, "RPBE": 2.62}, "in r²SCAN": {"parts": [{"part": "Si vacancy", "site's multiplicity and symmetry": "8, m.2m"}, {"part": "Si on Mo's site", "site's multiplicity and symmetry": "4, -42m"}, {"part": "Mo on Si's site", "site's multiplicity and symmetry": "8, m.2m"}, {"part": "Mo on Si's site", "site's multiplicity and symmetry": "8, m.2m"}], "the parts' distances from each other, from an antisite's lattice site": [4.7, 5.08, 3.33, 2.59, 2.59, 4.05]}}, {"form": 17, "energy, eV": {"r²SCAN": 3.14, "PBEsol": 3.15, "RPBE": 2.96}, "in r²SCAN": {"parts": [{"part": "Mo vacancy", "site's multiplicity and symmetry": "16, m.."}, {"part": "Si on Mo's site", "site's multiplicity and symmetry": "4, -42m"}, {"part": "Mo on Si's site", "site's multiplicity and symmetry": "8, m.2m"}, {"part": "Mo on Si's site", "site's multiplicity and symmetry": "8, m.2m"}, {"part": "Mo on Si's site", "site's multiplicity and symmetry": "8, m.2m"}], "the parts' distances from each other, from an antisite's lattice site": [3.02, 2.58, 2.8, 2.53, 2.59, 2.59, 4.7, 4.05, 5.08, 3.33]}}, {"form": 18, "energy, eV": {"r²SCAN": 3.36, "PBEsol": 3.33, "RPBE": 3.13}, "in r²SCAN": {"parts": [{"part": "Mo vacancy", "site's multiplicity and symmetry": "16, m.."}, {"part": "Si on Mo's site", "site's multiplicity and symmetry": "4, -42m"}, {"part": "Mo on Si's site", "site's multiplicity and symmetry": "8, m.2m"}, {"part": "Mo on Si's site", "site's multiplicity and symmetry": "8, m.2m"}, {"part": "Mo on Si's site", "site's multiplicity and symmetry": "8, m.2m"}], "the parts' distances from each other, from an antisite's lattice site": [3.02, 2.8, 4.36, 2.53, 2.59, 2.59, 4.7, 4.05, 3.33, 5.08]}}], "hops, with energies likewise": [{"hop": 1, "from form": 10, "to form": 3, "moves": ["Mo goes 2.13 Å, from Si's site to Mo's site"], "saddle, eV": {"r²SCAN": 1.77, "PBEsol": 1.77, "RPBE": 1.7}}, {"hop": 2, "from form": 5, "to form": 6, "moves": ["Mo goes 2.37 Å along about ⟨11-1⟩, from Mo's site to Si's site"], "saddle, eV": {"r²SCAN": 1.98, "PBEsol": 1.97, "RPBE": 1.85}}, {"hop": 3, "from form": 7, "to form": 11, "moves": ["Mo goes 2.15 Å, from Mo's site to Si's site"], "saddle, eV": {"r²SCAN": 2.07, "PBEsol": 2.08, "RPBE": 1.98}}, {"hop": 4, "from form": 8, "to form": 7, "moves": ["Mo goes 2.41 Å along about ⟨1-11⟩, from Si's site to Mo's site"], "saddle, eV": {"r²SCAN": 2.13, "PBEsol": 2.13, "RPBE": 1.99}}, {"hop": 5, "from form": 4, "to form": 14, "moves": ["Mo goes 2.7 Å, from Mo's site to Si's site"], "saddle, eV": {"r²SCAN": 2.88, "PBEsol": 2.9, "RPBE": 2.74}}, {"hop": 6, "from form": 11, "to form": 7, "moves": ["Mo goes 2.74 Å, from Si's site to Mo's site"], "saddle, eV": {"r²SCAN": 2.92, "PBEsol": 2.86, "RPBE": 2.74}}, {"hop": 7, "from form": 12, "to form": 13, "moves": ["Mo goes 2.4 Å, from Mo's site to Si's site"], "saddle, eV": {"r²SCAN": 3.11, "PBEsol": 3.02, "RPBE": 2.88}}, {"hop": 8, "from form": 13, "to form": 15, "moves": ["Si goes 3.01 Å, from Si's site to Mo's site", "Mo goes 1.17 Å, from Si's site to off the sites"], "saddle, eV": {"r²SCAN": 3.3, "PBEsol": 3.14, "RPBE": 2.99}}, {"hop": 9, "from form": 16, "to form": 17, "moves": ["Mo goes 1.91 Å, from Mo's site to Si's site"], "saddle, eV": {"r²SCAN": 3.53, "PBEsol": 3.53, "RPBE": 3.33}}, {"hop": 10, "from form": 17, "to form": 8, "moves": ["Si goes 2.38 Å, from Mo's site to Si's site", "Mo goes 2.29 Å along about ⟨1-20⟩, from Si's site to Mo's site"], "saddle, eV": {"r²SCAN": 3.64, "PBEsol": 3.56, "RPBE": 3.42}}, {"hop": 11, "from form": 7, "to form": 7, "moves": ["Mo goes 3.16 Å, from Si's site to Si's site"], "saddle, eV": {"r²SCAN": 3.67, "PBEsol": 3.69, "RPBE": 3.51}}, {"hop": 12, "from form": 3, "to form": 5, "moves": ["Si goes 3.26 Å, from Si's site to Si's site"], "saddle, eV": {"r²SCAN": 3.72, "PBEsol": 3.78, "RPBE": 3.5}, "r²SCAN Vineyard prefactor from form 1, THz": 2.3}, {"hop": 13, "from form": 12, "to form": 12, "moves": ["Si goes 3.24 Å, from Si's site to Si's site"], "saddle, eV": {"r²SCAN": 3.73, "PBEsol": 3.8, "RPBE": 3.46}, "r²SCAN Vineyard prefactor from form 1, THz": 1.2}, {"hop": 14, "from form": 4, "to form": 7, "moves": ["Si goes 3.24 Å, from Si's site to Si's site"], "saddle, eV": {"r²SCAN": 3.76, "PBEsol": 3.82, "RPBE": 3.53}, "r²SCAN Vineyard prefactor from form 1, THz": 1.0}, {"hop": 15, "from form": 9, "to form": 10, "moves": ["Mo goes 3.06 Å, from Mo's site to Mo's site"], "saddle, eV": {"r²SCAN": 3.88, "PBEsol": 3.85, "RPBE": 3.59}}, {"hop": 16, "from form": 18, "to form": 16, "moves": ["Mo goes 2.22 Å, from Si's site to Mo's site"], "saddle, eV": {"r²SCAN": 4.0, "PBEsol": 3.96, "RPBE": 3.75}, "r²SCAN Vineyard prefactor from form 1, THz": 95.0}, {"hop": 17, "from form": 9, "to form": 18, "moves": ["Si goes 2.5 Å, from Si's site to Mo's site", "Mo goes 2.65 Å, from Mo's site to Si's site"], "saddle, eV": {"r²SCAN": 4.17, "PBEsol": 4.1, "RPBE": 3.87}, "r²SCAN Vineyard prefactor from form 1, THz": 86.0}], "directions": {"in the basal plane": {"the hops in one period of r²SCAN's route, each in some orientation and sense": [17, 16, 9, 10, 10, 9, 16, 17, 15, 1, 12, 2, 2, 12, 1, 15, 17, 16, 9, 10, 4, 11, 4, 10, 9, 16, 17, 15, 1, 12, 2, 2, 12, 1, 15], "limiting hop": {"r²SCAN": 17, "PBEsol": 17, "RPBE": 17}, "migration barrier, eV": {"r²SCAN": 4.17, "PBEsol": 4.1, "RPBE": 3.87, "spread": "0.30 eV, or 7% of their mean size"}, "form 1 isn't on this route, whose barrier from its own lowest form is, in eV": {"r²SCAN": 3.55, "PBEsol": 3.44, "RPBE": 3.23}, "activation energy, with its formation, eV": {"r²SCAN": 6.76, "PBEsol": 7.05, "RPBE": 6.14, "spread": "0.91 eV, or 14% of their mean size"}, "r²SCAN migration volume": 5.0, "rates": {"r²SCAN unstable mode, i THz": 2.7, "r²SCAN Vineyard prefactor from form 1, in the fixed cell, THz": 86.0, "prefactor with thermal expansion, as used, THz": 670.0, "log10 of the passages over one such saddle each way, per second, over the number of defects in the lowest form": {"100 °C": {"r²SCAN": -41.5, "PBEsol": -40.6, "RPBE": -37.4, "spread": 4.1}, "300 °C": {"r²SCAN": -21.8, "PBEsol": -21.2, "RPBE": -19.2, "spread": 2.6}, "400 °C": {"r²SCAN": -16.4, "PBEsol": -15.9, "RPBE": -14.1, "spread": 2.3}}}, "log10 of the defect's own diffusion coefficient at 300 °C, in cm²/s": {"r²SCAN": -37.5, "PBEsol": -37.0, "RPBE": -34.9}, "limiting saddle, in r²SCAN": {"moving atoms": [{"element": "Si", "off the straight line": 0.12, "neighbours": {"Mo": "2 at 2.39, 1 at 2.46, 1 at 2.52, 1 at 2.59, 1 at 2.70, 1 at 2.76", "Si": "1 at 2.47, 1 at 2.96"}, "Bader charge": -0.3, "Bader volume": 12.9}, {"element": "Mo", "off the straight line": 0.4, "neighbours": {"Si": "1 at 2.52, 1 at 2.56, 1 at 2.88", "Mo": "1 at 2.54, 1 at 2.56, 1 at 2.59, 1 at 2.88, 1 at 3.06"}, "Bader charge": 0.27, "Bader volume": 16.3}], "structure": {"elements, in order": "Si46Mo81", "positions": [[-4.914, -4.8327, -3.6342], [6.4211, -8.0023, -7.3645], [9.3997, -14.9213, -6.1299], [4.7503, -14.4545, -6.1327], [1.5929, -6.3933, -2.4859], [3.2061, -11.2387, -2.4656], [1.5977, -3.2657, -4.9818], [3.243, -8.061, -4.9197], [0.0034, -9.6398, -1.2384], [0.0102, -9.6637, -3.6788], [6.3908, -1.6593, -4.8987], [8.0339, -6.385, -4.9003], [6.4768, -17.5721, -7.2254], [8.0408, -3.2064, -7.3611], [4.8061, -4.8092, -3.676], [4.8344, -4.813, -6.1282], [6.4242, -11.2248, -0.0264], [-1.6168, -6.412, -0.0463], [6.4114, -7.9849, -2.4305], [7.9909, -12.7908, -2.6135], [4.8245, -4.8188, -8.5712], [4.7872, -14.4528, -1.2036], [1.5839, -16.0675, -2.4435], [3.1821, -1.6128, -2.452], [1.6229, -12.8492, -4.9026], [12.758, -8.0821, -4.9099], [9.6468, -9.6261, -1.231], [9.5554, -9.7026, -3.6997], [11.2383, -6.4223, -7.3559], [12.9148, -11.2094, -7.3425], [1.5985, -3.1976, -0.0759], [3.2083, -8.0093, 0.0011], [9.56, -9.7404, -6.1274], [9.6257, -9.6174, -8.5992], [-3.2011, -11.2441, 0.0308], [-1.5956, -16.029, 0.0971], [-3.1872, -7.9957, -2.5586], [-1.6165, -12.8522, -2.4342], [4.8242, -14.4311, -8.5722], [4.8113, -4.8104, -1.2307], [1.6047, -6.3696, -7.366], [3.2546, -11.2625, -7.3399], [1.6038, -12.8431, -0.0115], [-6.441, -8.0327, -0.0067], [0.0158, -9.6788, -6.1313], [0.0098, -9.6562, -8.581], [2.1644, -10.3818, -4.9072], [12.3463, -13.6885, -7.3529], [5.7158, -12.3093, -7.3115], [8.8261, -12.4974, -5.7489], [10.4902, -11.7417, -7.5057], [7.4389, -10.3283, -7.4075], [6.8289, -13.866, -4.8304], [4.1377, -12.2975, -4.9031], [7.8171, -16.296, -4.8338], [4.8667, -9.6615, -6.1107], [-2.7104, -5.5167, -2.3975], [7.4699, -8.7941, -4.9086], [0.8016, -7.521, -4.9027], [4.0616, -6.9692, -2.4493], [5.5411, -6.9541, -4.9014], [2.6729, -5.5754, -4.9352], [2.1617, -8.8811, -2.4586], [-0.6815, -7.5011, -2.4692], [4.8498, -9.6479, -3.681], [-0.0281, -4.8182, -3.7887], [11.742, -10.4212, -4.9205], [2.6521, -13.704, -7.3548], [5.5744, -2.6594, -7.3515], [-0.7585, -11.8181, -4.904], [0.7533, -11.8064, -7.364], [7.4731, -0.7404, -7.3825], [6.9708, -4.0862, -4.8957], [4.0623, -2.6583, -4.9079], [9.6406, -4.8083, -6.1342], [14.4739, -9.6085, -6.1239], [2.1685, -10.3593, -0.0293], [2.6483, -4.0743, -2.4781], [5.5044, -12.3175, -2.432], [-0.7583, -2.152, -0.0179], [0.6904, -2.1336, -2.4853], [7.4732, -10.2833, -2.3756], [-2.6626, -4.0407, 0.0077], [4.0658, -12.2769, 0.0217], [-0.0484, -4.7917, -1.2898], [4.8142, -9.6213, -1.23], [6.973, -5.5471, -2.4539], [-2.1732, -9.0754, -4.9004], [10.3302, -7.5053, -4.9051], [4.0364, -16.6306, -2.4004], [5.3535, -16.6244, -4.8813], [2.6081, -15.2384, -4.8958], [2.1189, -18.55, -2.4681], [8.89, -7.4685, -2.4358], [-4.8457, -9.6409, -3.6709], [-0.0096, -14.4515, -3.6522], [6.9908, -5.5502, -7.3571], [7.4845, -8.8447, 0.0353], [0.7431, -7.4562, -0.0087], [13.6995, -6.9647, -7.3845], [5.5779, -6.9516, 0.0089], [2.6496, -5.5442, -0.0222], [11.7652, -8.9046, -7.3438], [8.904, -7.4784, -7.3604], [14.4974, -9.5869, -8.5646], [9.6407, -4.8104, -8.6079], [-7.4803, -10.3882, -0.013], [2.6284, -13.7109, -2.4429], [-4.0933, -12.2941, -2.4488], [-0.743, -11.7826, -0.0366], [0.739, -11.7986, -2.4639], [-2.1721, -10.3906, -2.4334], [-2.6575, -13.6981, -0.0306], [-5.5544, -12.2944, -0.0035], [-0.0201, -14.4528, -1.1706], [-4.8102, -9.6286, -1.2372], [6.9829, -15.0353, -7.335], [-2.1694, -8.8658, -0.0509], [0.7379, -17.097, -0.0041], [4.0623, -6.9767, -7.3537], [-4.0805, -6.9766, -0.0052], [2.6348, -15.1927, 0.0121], [2.1652, -8.8981, -7.3545], [8.9734, -17.1762, -7.3343], [4.8221, -9.6339, -8.5668], [9.5593, -14.3239, -8.4342], [6.7716, -11.2898, -4.8063]]}}}, "along c": {"the hops in one period of r²SCAN's route, each in some orientation and sense": [12, 2, 2, 12, 12, 2, 2, 12], "limiting hop": {"r²SCAN": 12, "PBEsol": 12, "RPBE": 13}, "migration barrier, eV": {"r²SCAN": 3.72, "PBEsol": 3.78, "RPBE": 3.46, "spread": "0.32 eV, or 9% of their mean size"}, "form 1 isn't on this route, whose barrier from its own lowest form is, in eV": {"r²SCAN": 3.1, "PBEsol": 3.12, "RPBE": 2.86}, "activation energy, with its formation, eV": {"r²SCAN": 6.31, "PBEsol": 6.73, "RPBE": 5.74, "spread": "1.00 eV, or 16% of their mean size"}, "r²SCAN migration volume": 7.9, "rates": {"r²SCAN unstable mode, i THz": 6.9, "r²SCAN Vineyard prefactor from form 1, in the fixed cell, THz": 2.3, "prefactor with thermal expansion, as used, THz": 60.0, "prefactor in a method with another limiting hop or lowest form, from r²SCAN's vibrations of those, with thermal expansion, as used, THz": {"RPBE": 60.0}, "log10 of the passages over one such saddle each way, per second, over the number of defects in the lowest form": {"100 °C": {"r²SCAN": -36.5, "PBEsol": -37.3, "RPBE": -33.0, "spread": 4.3}, "300 °C": {"r²SCAN": -18.9, "PBEsol": -19.5, "RPBE": -16.7, "spread": 2.8}, "400 °C": {"r²SCAN": -14.1, "PBEsol": -14.6, "RPBE": -12.2, "spread": 2.4}}}, "log10 of the defect's own diffusion coefficient at 300 °C, in cm²/s": {"r²SCAN": -34.4, "PBEsol": -35.0, "RPBE": -32.2}, "limiting saddle, in r²SCAN": {"moving atoms": [{"element": "Si", "off the straight line": 0.02, "neighbours": {"Mo": "4 at 2.32"}, "Bader charge": -0.05, "Bader volume": 15.0}], "structure": {"elements, in order": "Si46Mo81", "positions": [[-1.6005, -6.4643, -4.8902], [6.437, -8.0102, -7.3534], [8.0009, -12.8091, -7.2389], [4.7982, -14.5264, -6.1487], [1.5914, -6.4384, -2.4492], [2.3726, -12.0465, -3.672], [1.6519, -3.2234, -4.8902], [3.2457, -7.9678, -4.8943], [0.0059, -9.6035, -1.2002], [0.0023, -9.6477, -3.6678], [6.4607, -1.6088, -4.8901], [8.1042, -6.3558, -4.8903], [6.4345, -17.6761, -7.3423], [8.0354, -3.2054, -7.3413], [4.8242, -4.8208, -3.67], [4.8273, -4.8204, -6.1113], [6.4287, -11.2624, -0.0509], [-1.6132, -6.4276, -0.0042], [6.3691, -8.0721, -2.4452], [7.9567, -12.8067, -2.5479], [4.8297, -4.8171, -8.5494], [4.8432, -14.461, -1.1981], [1.584, -16.1224, -2.4381], [3.2096, -1.6146, -2.4508], [4.7966, -14.4843, -3.6667], [12.8652, -8.0209, -4.8914], [9.6471, -9.6285, -1.2219], [9.6555, -9.6224, -3.6634], [11.2602, -6.4331, -7.3422], [12.8629, -11.2478, -7.3574], [1.5967, -3.2152, 0.0101], [3.2061, -8.037, -0.0082], [9.6555, -9.6237, -6.1158], [9.6518, -9.6238, -8.5532], [-3.2234, -11.2532, 0.0255], [-1.6216, -16.0781, 0.018], [-3.2063, -8.0324, -2.4431], [-1.662, -12.8911, -2.4413], [4.8105, -14.478, -8.5874], [4.8233, -4.8265, -1.2317], [1.6035, -6.4125, -7.3352], [3.1901, -11.2578, -7.3055], [1.6128, -12.8454, -0.0434], [-6.4272, -8.0443, -0.0057], [-0.0344, -9.6532, -6.1353], [-0.0075, -9.6483, -8.5756], [2.1545, -10.1754, -5.0289], [12.301, -13.7106, -7.3325], [5.5413, -12.3355, -7.3988], [9.0487, -11.7992, -4.8857], [10.3981, -11.799, -7.3553], [7.4953, -10.3184, -7.3233], [6.9588, -13.846, -4.9077], [4.2199, -12.3543, -5.0449], [9.6332, -14.454, -6.1164], [4.8285, -9.6265, -6.1097], [-2.669, -5.5611, -2.4241], [7.5077, -8.8088, -4.8908], [0.7416, -7.4798, -4.9084], [4.0543, -6.9823, -2.449], [5.5967, -6.9775, -4.8834], [2.6582, -5.5473, -4.8872], [2.1885, -8.9251, -2.442], [-0.7427, -7.4831, -2.449], [4.725, -9.7346, -3.6554], [-0.0131, -4.8091, -3.662], [11.8161, -10.3919, -4.8951], [2.6572, -13.7477, -7.3704], [5.5685, -2.664, -7.3301], [-0.6959, -11.8471, -4.894], [0.7241, -11.8023, -7.3504], [7.4715, -0.7512, -7.3563], [6.9889, -4.0662, -4.892], [4.1078, -2.6552, -4.8949], [9.7447, -4.7208, -6.0907], [14.4723, -9.6468, -6.1252], [2.1573, -10.3666, 0.0054], [2.6551, -4.0822, -2.4456], [5.4501, -12.2833, -2.4548], [-0.7496, -2.155, -0.0159], [0.7399, -2.1574, -2.4224], [7.4982, -10.3259, -2.4454], [-2.6539, -4.0701, 0.0096], [4.0796, -12.3045, 0.0283], [-0.0307, -4.7949, -1.2315], [4.7328, -9.742, -1.264], [6.9831, -5.5961, -2.4583], [-2.1545, -8.9191, -4.8876], [10.4054, -7.4783, -4.8933], [4.0839, -16.6331, -2.4285], [5.5702, -16.6363, -4.8901], [2.6121, -15.1756, -4.9012], [2.1654, -18.5535, -2.452], [8.8765, -7.4658, -2.451], [-4.8127, -9.6486, -3.6717], [0.1072, -14.3582, -3.6902], [7.0037, -5.5466, -7.326], [7.4583, -8.8992, 0.0071], [0.7476, -7.4638, 0.0019], [13.7175, -7.0004, -7.3579], [5.5515, -7.0041, -0.0175], [2.656, -5.5649, -0.0253], [11.8046, -8.9042, -7.3283], [8.9165, -7.4487, -7.3317], [14.4675, -9.6528, -8.5833], [9.639, -4.8179, -8.5583], [-7.4803, -10.392, 0.0], [2.6726, -13.9108, -2.3206], [-4.0851, -12.3011, -2.4482], [-0.7831, -11.7886, 0.0767], [0.5319, -11.7868, -2.2875], [-2.1617, -10.3899, -2.4258], [-2.6655, -13.7265, -0.0073], [-5.5846, -12.3022, -0.0286], [-0.0157, -14.4761, -1.2132], [-4.8185, -9.6499, -1.2221], [6.9767, -15.21, -7.3735], [-2.1607, -8.8913, -0.0116], [0.7306, -17.119, 0.0073], [4.0892, -6.9717, -7.3335], [-4.077, -6.9809, 0.0095], [2.6687, -15.2382, 0.0701], [2.1444, -8.8642, -7.4031], [8.8989, -17.1249, -7.3441], [4.8202, -9.6519, -8.5485], [9.6248, -14.4323, -8.5591], [6.5804, -11.3571, -4.8813]]}}}}, "for reference, copper's vacancy, calculated alike": {"migration barrier, eV": {"r²SCAN": 0.81, "PBEsol": 0.82, "RPBE": 0.69}, "activation energy, with its formation, eV": {"r²SCAN": 1.96, "PBEsol": 2.07, "RPBE": 1.68}}, "doubts": ["Some of these results are doubtful; see the notes after them."], "notes_on_the_results": {"doubts": ["The potential's search left paths untried or unsettled that might be lower."]}, "run_times": ["r²SCAN relaxation of the crystal, and its stresses in each functional, in our DFT code (16 atoms): 428 s on 16 vCPUs (AMD EPYC).", "r²SCAN relaxation in our DFT code (128 atoms): 12 s on one H200.", "r²SCAN single point, with a search for lower electronic states, in our DFT code (128 atoms): 22 s on one H200.", "PBEsol single point, with a search for lower electronic states, in our DFT code (128 atoms): 13 s on one H200.", "RPBE single point, with a search for lower electronic states, in our DFT code (128 atoms): 14 s on one H200.", "r²SCAN vibrations in our DFT code, 2 runs (128 atoms): 22 to 25 s each on one H200.", "search for forms and paths on a learned potential (127 atoms): 5,012 s on 16 vCPUs (Intel Xeon).", "r²SCAN single points on proposed structures in our DFT code, 10 runs (127 atoms): 11 to 22 s each on one H100.", "r²SCAN relaxation in our DFT code, 18 runs (127 atoms): 11 to 20 s each on one H100.", "r²SCAN climbing-image elastic band in our DFT code, 17 runs (127 atoms): 28 to 58 s each on one H100.", "r²SCAN single point, with a search for lower electronic states, in our DFT code, 35 runs (127 atoms): 24 to 37 s each on one H100.", "PBEsol single point, with a search for lower electronic states, in our DFT code, 35 runs (127 atoms): 16 to 28 s each on one H100.", "RPBE single point, with a search for lower electronic states, in our DFT code, 35 runs (127 atoms): 16 to 28 s each on one H100.", "r²SCAN vibrations, for some of the atoms, in our DFT code, 17 runs (127 atoms): 3,668 to 14,325 s each on 16 vCPUs (AMD EPYC, Intel Xeon, Intel Xeon 6975P-C, Intel Xeon Platinum 8488C).", "r²SCAN vibrations, for some of the atoms, in our DFT code, 12 runs (127 atoms): 144 to 223 s each on one H100.", "search for forms and paths on a learned potential (127 atoms): 4,016 s on 32 vCPUs (AMD EPYC).", "r²SCAN single points on proposed structures in our DFT code, 2 runs (127 atoms): 103 to 718 s each on 16 vCPUs (AMD EPYC, Intel Xeon)."]}